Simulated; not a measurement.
{"film": "amorphous In–Zn oxide (In:Zn = 1:1)", "defect": "one H in an oxygen vacancy", "series": "Single H atoms in oxygen vacancies in amorphous In–Zn oxide (In:Zn = 1:1), from site to site", "method": "Plane-wave PAW DFT in our DFT code, at the one k-point (¼, ¼, ¼) and at the film's own fixed lattice. r²SCAN found the structures, with the middle of a smooth cutoff at 330 eV in the searches and then at 540 eV. HSE06, DD-PBE0 and HISS are single points at those structures, at 510 eV. DD-PBE0 has 1/ε∞ = 0.248 of exact exchange, by the film's calculated ε∞, and HISS is a double range-separated hybrid. An even number of electrons was relaxed without spin, and then tested for a lower magnetic state in r²SCAN, but in the hybrids only at saddles with a narrow gap. \"HSE06, relaxed\" is no single point, but has each structure converged again in HSE06. At each charge DFT relaxed starting structures about the site, and for a full shell that stayed there a learned potential proposed more. The lowest form at the site was taken, which needn't be the lowest in the cell. Where hops were searched, it then settled, step by step, into any lower minimum that it reaches with its electrons kept, either over less than 0.2 eV or, if that minimum is no hop away, by a way no higher than its lowest hop. Values are for the settled form unless they say otherwise. Only forms with the H on metal were searched, and a hydroxyl beside trapped electrons may lie lower. Further electrons count as the defect's if a metal within 4.2 Å of the H has a good share of them, so their trap may be a new bond beside it. Some starts at −1 moved metals or an O by 1 to 3 Å to make room for one, and how fast such a form arises is unknown. The learned potential followed up only the first round of those starts, and only where that gave a new or lower form. A hop moves an O or H by over 1.5 Å to another site, or changes what an H is bonded to. It keeps any trapped electrons at every minimum and saddle on its way, and in r²SCAN has a barrier back of at least 0.15 eV. Its barrier is r²SCAN's highest saddle over the start, with no zero-point energy or correction for images. Where it has several, those within 0.1 eV of that one were tested too, and some lower ones, as where its prefactor is large. Its rate adds the waiting time over any of them that lengthens the wait by a quarter or more in some method. An untested one may still be the slowest. A rate is along that one way, and counts no time in any minimum but the start. A hop's end may fall further. A single hop may be undone, so these aren't the activation energies of diffusion. Climbing-image nudged elastic bands (NEBs) ran towards the likeliest neighbouring minima. A saddle was sought at each hump, and any that converged was relaxed down both sides, until saddles, or NEBs with no hump, joined the two ends, or a few rounds had run. The lowest hops found are given, with each sort of end in turn. Rates are from harmonic transition-state theory with quantum modes and no thermal expansion, times Skodje and Truhlar's tunnelling factor for a parabolic barrier. A prefactor is one saddle's rate divided by exp(−barrier/kT), so it includes the zero-point energy, which the barrier leaves out. Every method's rate has r²SCAN's prefactor, in which any other mode within 15 cm⁻¹ of zero counts as 15. The modes are the whole cell's, at the lower cutoff. Structures and charges are r²SCAN's. In, Ga and Zn count as bonded to O within 2.65, 2.35 and 2.5 Å, and to H within 2.45, 2.2 and 2.25. A bond to O is broken or made if it passes that by 0.15 Å on both sides. Coordinates are in Å from the O, the vacant site, the H or the middle of two H.", "film's_making": "The film is modelled by 7 cubic, periodic and stoichiometric cells of 162 atoms, with no surface and no hydrogen of their own. A learned potential cooled each from a melt, at 10 K/ps from 1,900 to 700 K, at no pressure. 5 more of this film's cells were dropped for beginning to crystallise. r²SCAN relaxed the cells to zero pressure, though a cube keeps a shear stress of about 1 GPa, and aged them: it put a vacancy (neutral, and +2) or a proton at each O, or a hydride beside each metal atom, relaxed, undid that and relaxed again, and kept any form that was over 0.04 eV lower with no O–O or metal–metal bond. A wider search can still find lower ones. A sputtered or ALD film isn't made so, and its structure may differ.", "known_errors": "At 34 sites r²SCAN's search was repeated with twice the effort and another seed. Of their 50 lowest barriers, 37 stayed within 0.05 eV. The rest moved by a median of 24%, and three several-fold, mostly as the defect began in another form. At the full cutoff and with opposite finite differences, 12 hops' r²SCAN prefactors moved by 0.08 of a decade (root mean square; 20%), but the harmonic approximation itself wasn't tested. Converged again in cells eight times as large, in r²SCAN at the lower cutoff, 61 barriers moved by 0.10 eV (root mean square; 12% of their mean), and most where the defect rearranges the film widely. Nine more had saddles whose filled level lay over r²SCAN's conduction edge or within 0.3 eV of it, and at least four of those ionised. Even with their electrons kept at the defect, the nine fell by 25% on average (17% in HSE06 at those structures), and two by over 75%. At the same structures, 31 r²SCAN barriers differed in VASP by 0.05 eV (root mean square; 6%). Against the RPA at the same structures, 36 barriers of defects with H were on average 12% lower in r²SCAN, and 7 to 8% in HSE06 and DD-PBE0, while HISS's scattered by 12%. For 24 of bare vacancies, the root mean square difference was 5% in HSE06 and DD-PBE0, 10% in r²SCAN and 14% in HISS.", "lab_check": "We found no measured barrier or rate that is known to be this defect's, so these values are unchecked. Models of films' anneals and transistors' drift that were built on like calculations have missed their tests against measurements.", "cell": {"atoms": "In36 Zn36 O90", "side_Å": 12.68, "film's_density_g/cm³": 6.32}, "site": "cell 3, site 123 (InZn3), an O that was chosen at random, apart from its cell's others", "charges": [{"charge": "+1", "start": {"vacant_O_site_in_the_perfect_film": {"its_metals_(and_how_many_O_each_has)": "Zn at 1.97 Å (4 O), Zn at 1.98 Å (4 O), Zn at 2.02 Å (5 O), In at 2.21 Å (6 O)", "Bader_charge_e": -1.29, "electron's_potential_energy_over_the_mean_at_O_eV": 0.19}, "hydrogen_is": "H on metal", "hydrogen": [{"nearest_O_Å": 2.74, "its_metals": "Zn at 1.75 Å (3 O), Zn at 1.82 Å (4 O), Zn at 2.17 Å (4 O)", "Bader_charge_e": -0.47}]}, "search": "36 relaxations at neighbouring places, 25 NEBs and 31 saddles", "ionising": "It can give electrons to the conduction band, as it becomes a hydroxyl. In r²SCAN the lowest such way found has its top 1.40 eV over the start. That is only an upper bound, and has no rate, since the band lies well over its true edge at this k-point.", "hops": [{"hop": "from H on metal to a hydroxyl", "saddles_on_the_way": 3, "H_moves_Å": [2.61], "film's_change": {"furthest_move": "Zn by 1.11 Å", "move_over_0.5_Å": "1 Zn", "bonds_broken": "1 Zn–O", "bonds_made": "1 Zn–O"}, "saddle": {"its_unstable_mode_moves_most": "H", "hydrogen": [{"nearest_O_Å": 1.423, "next_O_Å": 2.59, "between_those_O_Å": 2.89, "nearest_O's_metals": "Zn at 2.03 Å (4 O), In at 2.19 Å (5 O), In at 2.24 Å (5 O)", "its_metals": "Zn at 1.72 Å (2 O), Zn at 2.06 Å (4 O), In at 2.33 Å (5 O)", "Bader_charge_e": -0.01}], "atoms_within_3.5_Å_of_the_moving_H_xyz": "H 0.00 0.00 0.00; O -0.34 1.19 0.70; Zn 0.78 -0.57 -1.43; Zn 0.24 -1.96 0.60; In -2.30 0.16 0.37; Zn 1.61 1.23 1.26; O -1.47 -1.27 1.72; O 0.29 0.71 -2.85; O 1.51 -1.56 2.03; O -2.38 1.34 -1.35; O 3.04 0.23 0.35; In -1.03 2.85 -0.55; Zn -0.15 -0.52 3.05; O 1.90 -2.86 -0.38; O 1.30 0.79 3.14", "imaginary_wavenumber_cm⁻¹": 1178}, "end": {"hydrogen_is": "a hydroxyl", "hydrogen": [{"nearest_O_Å": 0.982, "next_O_Å": 2.01, "between_those_O_Å": 2.95, "nearest_O's_metals": "Zn at 2.02 Å (4 O), In at 2.25 Å (5 O), In at 2.29 Å (5 O)", "Bader_charge_e": 0.59}], "trapped_electrons": {"of_the_highest_filled_level": "Zn with 3 O has 17% (and gains 0.58 e), Zn with 4 O has 10% (and gains 0.28 e), Zn with 4 O has 7% (and gains 0.17 e)", "closest_of_those_metals": "Zn–Zn at 2.55 Å, against 2.89 in the perfect film"}}, "end_over_the_start_eV": {"r²SCAN": 0.43, "HSE06": 0.46, "DD-PBE0": 0.47, "HISS": 0.74, "HSE06, relaxed": 0.44}, "barrier_eV": {"r²SCAN": 1.29, "HSE06": 1.48, "DD-PBE0": 1.48, "HISS": 1.79, "HSE06, relaxed": 1.48}, "barrier's_range_across_methods": {"eV": 0.49, "percent_of_their_mean": 33}, "zero-point_change_eV": -0.09, "rates": {"100 °C": {"prefactor_THz": 1300.0, "log10_of_the_rate_per_second": {"r²SCAN": -2.3, "HSE06": -4.9, "DD-PBE0": -4.9, "HISS": -9.0, "HSE06, relaxed": -4.9}, "range_in_decades": 6.6, "H's_rate_over_D's": 2.8}, "250 °C": {"prefactor_THz": 510.0, "log10_of_the_rate_per_second": {"r²SCAN": 2.3, "HSE06": 0.5, "DD-PBE0": 0.4, "HISS": -2.5, "HSE06, relaxed": 0.5}, "range_in_decades": 4.7, "H's_rate_over_D's": 1.9}, "400 °C": {"prefactor_THz": 360.0, "log10_of_the_rate_per_second": {"r²SCAN": 4.9, "HSE06": 3.5, "DD-PBE0": 3.4, "HISS": 1.2, "HSE06, relaxed": 3.5}, "range_in_decades": 3.7, "H's_rate_over_D's": 1.6}}, "notes": ["At the end, in r²SCAN, the highest filled level lies over the conduction edge or within 0.3 eV of it, so in a larger cell the band may take its electrons."]}, {"hop": "from H on metal to a hydroxyl", "saddles_on_the_way": 1, "H_moves_Å": [2.12], "film's_change": {"furthest_move": "In by 0.38 Å", "bonds_broken": "1 Zn–O"}, "saddle": {"its_unstable_mode_moves_most": "H", "hydrogen": [{"nearest_O_Å": 1.46, "its_metals": "Zn at 1.69 Å (4 O), Zn at 1.78 Å (3 O)", "Bader_charge_e": -0.07}], "atoms_within_3.5_Å_of_the_moving_H_xyz": "H 0.00 0.00 0.00; O 1.12 -0.90 0.25; Zn -0.79 0.06 1.49; Zn -0.29 1.65 -0.59; O 1.39 1.04 -1.61; Zn -1.76 -1.65 -0.55; O -0.47 -1.37 -2.17; In 1.61 -1.14 -1.74; O -1.15 -1.85 1.49; O 0.69 0.48 2.70; In 2.48 0.09 1.61; In 0.72 -2.94 0.83; O -0.95 2.97 0.89; O 2.25 2.29 1.06", "imaginary_wavenumber_cm⁻¹": 1201}, "end": {"hydrogen_is": "a hydroxyl", "hydrogen": [{"nearest_O_Å": 0.981, "next_O_Å": 2.17, "between_those_O_Å": 2.59, "nearest_O's_metals": "In at 2.13 Å (5 O), In at 2.19 Å (6 O), In at 2.23 Å (6 O)", "Bader_charge_e": 0.51}], "trapped_electrons": {"of_the_highest_filled_level": "Zn with 3 O has 15% (and gains 0.45 e), Zn with 3 O has 13% (and gains 0.50 e), Zn with 4 O has 5% (and gains 0.11 e)", "closest_of_those_metals": "Zn–Zn at 2.54 Å, against 2.89 in the perfect film"}}, "end_over_the_start_eV": {"r²SCAN": 0.57, "HSE06": 0.61, "DD-PBE0": 0.62, "HISS": 0.83, "HSE06, relaxed": 0.59}, "barrier_eV": {"r²SCAN": 1.36, "HSE06": 1.47, "DD-PBE0": 1.48, "HISS": 1.69, "HSE06, relaxed": 1.46}, "barrier's_range_across_methods": {"eV": 0.33, "percent_of_their_mean": 22}, "zero-point_change_eV": -0.04, "rates": {"100 °C": {"prefactor_THz": 150.0, "log10_of_the_rate_per_second": {"r²SCAN": -4.2, "HSE06": -5.7, "DD-PBE0": -5.8, "HISS": -8.7, "HSE06, relaxed": -5.6}, "range_in_decades": 4.5, "H's_rate_over_D's": 2.6}, "250 °C": {"prefactor_THz": 71.0, "log10_of_the_rate_per_second": {"r²SCAN": 0.8, "HSE06": -0.3, "DD-PBE0": -0.4, "HISS": -2.4, "HSE06, relaxed": -0.2}, "range_in_decades": 3.2, "H's_rate_over_D's": 1.8}, "400 °C": {"prefactor_THz": 56.0, "log10_of_the_rate_per_second": {"r²SCAN": 3.6, "HSE06": 2.7, "DD-PBE0": 2.7, "HISS": 1.1, "HSE06, relaxed": 2.8}, "range_in_decades": 2.5, "H's_rate_over_D's": 1.6}}}, {"hop": "H moves among the metals", "saddles_on_the_way": 3, "H_moves_Å": [4.23], "film's_change": {"furthest_move": "Zn by 0.70 Å", "move_over_0.5_Å": "2 Zn and 1 O", "bonds_broken": "2 Zn–O", "bonds_made": "1 Zn–O"}, "saddle": {"its_unstable_mode_moves_most": "O", "hydrogen": [{"nearest_O_Å": 2.279, "its_metals": "Zn at 1.58 Å (2 O), Zn at 1.80 Å (4 O)", "Bader_charge_e": -0.35}], "moving_O's_metals": "Zn at 2.08 Å (4 O), In at 2.14 Å (5 O), In at 2.15 Å (5 O)", "atoms_within_3.5_Å_of_the_moving_O_xyz": "O 0.00 0.00 0.00; Zn 2.00 0.05 0.57; In -1.85 -1.04 -0.27; In -0.69 1.67 -1.17; Zn 1.63 -0.85 -1.86; H 2.33 0.38 -1.16; In -1.27 1.28 2.12; O -2.04 0.14 -2.00; O -1.01 -2.52 1.02; O -0.92 2.76 0.67; O -2.81 0.33 0.98; Zn 0.26 -1.71 2.46; O 1.69 -0.37 2.46; O 1.23 2.24 -1.89; O 2.57 1.92 0.99; Zn 0.62 -3.39 0.27", "imaginary_wavenumber_cm⁻¹": 145}, "end": {"hydrogen_is": "H on metal", "hydrogen": [{"nearest_O_Å": 2.235, "its_metals": "Zn at 1.63 Å (3 O), Zn at 1.89 Å (3 O), Zn at 2.13 Å (4 O)", "Bader_charge_e": -0.44}]}, "end_over_the_start_eV": {"r²SCAN": 1.54, "HSE06": 1.52, "DD-PBE0": 1.52, "HISS": 1.53}, "barrier_eV": {"r²SCAN": 2.12, "HSE06": 2.29, "DD-PBE0": 2.29, "HISS": 2.47, "HSE06, relaxed": 2.3}, "barrier's_range_across_methods": {"eV": 0.35, "percent_of_their_mean": 15}, "zero-point_change_eV": -0.01, "rates": {"100 °C": {"prefactor_THz": 62.0, "log10_of_the_rate_per_second": {"r²SCAN": -14.9, "HSE06": -17.2, "DD-PBE0": -17.2, "HISS": -19.6, "HSE06, relaxed": -17.3}, "range_in_decades": 4.7, "H's_rate_over_D's": 0.8}, "250 °C": {"prefactor_THz": 73.0, "log10_of_the_rate_per_second": {"r²SCAN": -6.6, "HSE06": -8.2, "DD-PBE0": -8.2, "HISS": -10.0, "HSE06, relaxed": -8.3}, "range_in_decades": 3.4, "H's_rate_over_D's": 0.8}, "400 °C": {"prefactor_THz": 80.0, "log10_of_the_rate_per_second": {"r²SCAN": -2.0, "HSE06": -3.3, "DD-PBE0": -3.3, "HISS": -4.6, "HSE06, relaxed": -3.3}, "range_in_decades": 2.6, "H's_rate_over_D's": 0.9}}, "notes": ["At the end, relaxing in HSE06 led to another structure, with a move of 0.5 Å, so that has no value."]}]}], "note_on_the_runs": "A run of rough relaxations has up to four, with the time of all and the steps of the longest.", "run_times": ["rough r²SCAN relaxations of a search, in our DFT code, 9 runs (162 atoms): 366 to 605 s each on 8 vCPUs (AMD EPYC, Intel Xeon).", "rough r²SCAN bands, with their saddles and descents, in our DFT code, 25 runs (162 atoms): 114 to 2,290 s each on 8 vCPUs (AMD EPYC).", "r²SCAN saddle search and single point, in our DFT code, 4 runs (162 atoms): 260 to 317 s each on 8 vCPUs (AMD EPYC).", "single points in HSE06, DD-PBE0, HISS, with the search for lower states, in our DFT code, 6 runs (162 atoms): 36 to 87 s each on one H200.", "HSE06 saddle search and single point, in our DFT code, 3 runs (162 atoms): 25 to 26 s each on one H200.", "r²SCAN relaxation and single point, in our DFT code, 3 runs (162 atoms): 239 to 510 s each on 8 vCPUs (AMD EPYC, Intel Xeon).", "HSE06 relaxation and single point, in our DFT code, 3 runs (162 atoms): 19 to 20 s each on one H200.", "the whole cell's rough r²SCAN force constants, by finite differences, in our DFT code, 4 runs (162 atoms): 149 to 194 s each on one H200."]}